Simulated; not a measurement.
{"series": "Wet etching by H₂F₃⁻, with 3 further water molecules: Si–OSiH₃, with F or CH₃ on the centre", "what_changes": "the number of CH₃ groups on the centre", "about": "These values are gathered from the members' own records, and the series may have further members that aren't given here. A pair of members is compared in the methods that have both. The methods disagree on it if two put it in opposite orders, each by more than any stated margin, and it's otherwise too close to tell if one is within that margin. Signs are counted likewise. A percentage is null where the mean size is within the margin. Agreement between methods doesn't show that they're right.", "quantities": [{"quantity": "the free-energy barrier at 25 °C, in kJ/mol, as the largest rise from the separate reactants, their complex or an intermediate", "methods_and_checks": ["Each cluster is a free molecule, whose name gives the bond that breaks after a dash, or as atoms 1 and 2 of its SMILES, and one step's rate isn't a film's etch rate. The functionals' values are def2-TZVPD single points by PySCF 2.15.1, in SMD water unless another continuum is named, on B3LYP-D4's structures, which a learned potential proposed, and with B3LYP-D4's vibrations. Any CCSD(T) is Psi4 1.11's DLPNO, with MP2's correction to the basis limit and ωB97M-V's solvation. The separate reactants are the cluster alone, and the etchant with its waters, each at 1 mol/L but for water, which is pure. Every method's barrier is along the path whose top is the lowest found by ωB97M-V, though it may start from a minimum beside that path, and every method's highest free energy is on that same path, which needn't be the lowest by the other methods. These calculations missed their check against measurements. ωB97M-V's barriers are 13 kJ/mol (17%) off on average for molecules in water, and order 49 of 53 clearly different pairs rightly, but its differences are about as far off as the measured ones are large. Against films' etch rates it's 27 kJ/mol (30%) off for Si, Ge and their compounds, and 44 (54%) too low for metals' oxides. It orders only 24 of 35 clear pairs of films rightly, and wrongly makes nitride faster than silica in dilute HF, and Ge slower than Si in H₂O₂."], "members": [{"member": "SiF₃–OSiH₃", "note": "Associative.", "ωB97M-V": 25.0, "PBE0-D3(BJ)": 34.3, "r²SCAN-D4": 26.8, "LC-ωPBE-D3(BJ)": 33.7, "ωB97M-V in C-PCM": 34.3}, {"member": "Si(CH₃)₃–OSiH₃", "note": "Direct.", "ωB97M-V": 76.0, "PBE0-D3(BJ)": 89.5, "r²SCAN-D4": 80.4, "LC-ωPBE-D3(BJ)": 85.5, "ωB97M-V in C-PCM": 93.4}], "agreement": {"margin": 4.0, "all methods": {"on_each_member's_sign": {"agree": 2, "disagree": 0}, "on_each_pair's_order": {"agree": 1, "disagree": 0}}, "PBE0-D3(BJ) against ωB97M-V": {"on_each_member's_sign": {"agree": 2, "disagree": 0}, "on_each_pair's_order": {"agree": 1, "disagree": 0}, "mean_difference": 11.4, "mean_absolute_difference_as_percent_of_the_mean_size": 22.6, "mean_absolute_difference_in_changes_between_members_as_percent_of_their_mean_size": 8.2}, "r²SCAN-D4 against ωB97M-V": {"on_each_member's_sign": {"agree": 2, "disagree": 0}, "on_each_pair's_order": {"agree": 1, "disagree": 0}, "mean_difference": 3.1, "mean_absolute_difference_as_percent_of_the_mean_size": 6.1, "mean_absolute_difference_in_changes_between_members_as_percent_of_their_mean_size": 5.1}, "LC-ωPBE-D3(BJ) against ωB97M-V": {"on_each_member's_sign": {"agree": 2, "disagree": 0}, "on_each_pair's_order": {"agree": 1, "disagree": 0}, "mean_difference": 9.1, "mean_absolute_difference_as_percent_of_the_mean_size": 18.0, "mean_absolute_difference_in_changes_between_members_as_percent_of_their_mean_size": 1.6}, "ωB97M-V in C-PCM against ωB97M-V": {"on_each_member's_sign": {"agree": 2, "disagree": 0}, "on_each_pair's_order": {"agree": 1, "disagree": 0}, "mean_difference": 13.4, "mean_absolute_difference_as_percent_of_the_mean_size": 26.4, "mean_absolute_difference_in_changes_between_members_as_percent_of_their_mean_size": 15.9}}}, {"quantity": "the path's highest free energy above the separate reactants at 25 °C, in kJ/mol", "methods_and_checks": ["Each cluster is a free molecule, whose name gives the bond that breaks after a dash, or as atoms 1 and 2 of its SMILES, and one step's rate isn't a film's etch rate. The functionals' values are def2-TZVPD single points by PySCF 2.15.1, in SMD water unless another continuum is named, on B3LYP-D4's structures, which a learned potential proposed, and with B3LYP-D4's vibrations. Any CCSD(T) is Psi4 1.11's DLPNO, with MP2's correction to the basis limit and ωB97M-V's solvation. The separate reactants are the cluster alone, and the etchant with its waters, each at 1 mol/L but for water, which is pure. Every method's barrier is along the path whose top is the lowest found by ωB97M-V, though it may start from a minimum beside that path, and every method's highest free energy is on that same path, which needn't be the lowest by the other methods. These calculations missed their check against measurements. ωB97M-V's barriers are 13 kJ/mol (17%) off on average for molecules in water, and order 49 of 53 clearly different pairs rightly, but its differences are about as far off as the measured ones are large. Against films' etch rates it's 27 kJ/mol (30%) off for Si, Ge and their compounds, and 44 (54%) too low for metals' oxides. It orders only 24 of 35 clear pairs of films rightly, and wrongly makes nitride faster than silica in dilute HF, and Ge slower than Si in H₂O₂."], "members": [{"member": "SiF₃–OSiH₃", "ωB97M-V": 21.8, "PBE0-D3(BJ)": 33.6, "r²SCAN-D4": 20.8, "LC-ωPBE-D3(BJ)": 33.7, "ωB97M-V in C-PCM": 34.3}, {"member": "Si(CH₃)₃–OSiH₃", "ωB97M-V": 76.0, "PBE0-D3(BJ)": 89.5, "r²SCAN-D4": 80.4, "LC-ωPBE-D3(BJ)": 85.5, "ωB97M-V in C-PCM": 93.4}], "agreement": {"margin": 4.0, "all methods": {"on_each_member's_sign": {"agree": 2, "disagree": 0}, "on_each_pair's_order": {"agree": 1, "disagree": 0}}, "PBE0-D3(BJ) against ωB97M-V": {"on_each_member's_sign": {"agree": 2, "disagree": 0}, "on_each_pair's_order": {"agree": 1, "disagree": 0}, "mean_difference": 12.7, "mean_absolute_difference_as_percent_of_the_mean_size": 25.9, "mean_absolute_difference_in_changes_between_members_as_percent_of_their_mean_size": 3.1}, "r²SCAN-D4 against ωB97M-V": {"on_each_member's_sign": {"agree": 2, "disagree": 0}, "on_each_pair's_order": {"agree": 1, "disagree": 0}, "mean_difference": 1.7, "mean_absolute_difference_as_percent_of_the_mean_size": 5.5, "mean_absolute_difference_in_changes_between_members_as_percent_of_their_mean_size": 10.0}, "LC-ωPBE-D3(BJ) against ωB97M-V": {"on_each_member's_sign": {"agree": 2, "disagree": 0}, "on_each_pair's_order": {"agree": 1, "disagree": 0}, "mean_difference": 10.7, "mean_absolute_difference_as_percent_of_the_mean_size": 21.9, "mean_absolute_difference_in_changes_between_members_as_percent_of_their_mean_size": 4.4}, "ωB97M-V in C-PCM against ωB97M-V": {"on_each_member's_sign": {"agree": 2, "disagree": 0}, "on_each_pair's_order": {"agree": 1, "disagree": 0}, "mean_difference": 15.0, "mean_absolute_difference_as_percent_of_the_mean_size": 30.6, "mean_absolute_difference_in_changes_between_members_as_percent_of_their_mean_size": 9.0}}}]}